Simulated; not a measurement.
{"reaction": "Rh(CH2CHCH2)(CO) + HI → RhH(CH2CHCH2)I(CO)", "what": "Oxidative addition in the gas: the metal inserts into the I–H bond of HI.", "abbreviations": {"CH2CHCH2": "allyl"}, "about": "One reaction of two uncharged molecules in the gas. The first is a precursor for atomic layer or chemical vapour deposition, a fragment of one or the product of its earlier exchanges, and the other a co-reactant, etchant, by-product or radical that it may meet. Such reactions run where doses overlap, and are only analogues of those on a surface. The reaction was listed by rule, so the same pair may react faster in another way, and its molecules may never have been made. Each is taken as a monomer, though some, such as BH3 and many of Al's, dimerise. Formulas show which atoms are joined, and no multiple bonds.", "method": {"program": "PySCF 2.15.1, in Gaussian basis sets with density fitting. Elements beyond Kr have scalar-relativistic core potentials, and lighter ones no relativity.", "search": "The learned potential OrbMol-v2 searched each molecule's shapes, conformers and spins. It sought the path from random guesses with the bonds half made, and by drawing the free molecules together, and followed each saddle down on both sides. Isomers of one complex are taken to interconvert freely.", "structures": "The lowest few forms of each molecule and the lowest path's saddles were relaxed in ωB97X-D3(BJ), in def2-TZVP with def2-SVP on C and H. So were that path's intermediates, and the reactants' complex and the deepest one where the potential binds them by over 34 kJ/mol, in one whole spin. That functional also gave the harmonic vibrations (by finite differences), the dipoles, the Mayer bond orders and the Hirshfeld charges, whose free atoms are spherical, spin-restricted Hartree–Fock ones.", "energies": "Single points on those structures in def2-TZVPD, with no counterpoise correction. ωB97M-V is the main method, and each molecule has the spin that is lowest in it. Open shells are unrestricted, and so is a singlet saddle, pair's complex or molecule with a partly filled d shell, where ωB97X-D3(BJ) finds that lower. Those states were tested for stability only in that functional, from which the others start. The d⁰ molecules of Cr, Ru and Os were tested too, unless a doubt says otherwise, but are taken as open shells only where all four functionals prefer that by 8 kJ/mol or more, since exact exchange favours it. Other singlet molecules are restricted and untested. r²SCAN has no exact exchange, and usually puts barriers too low. Spin–orbit coupling is left out, but for the levels of free O, OH and halogen atoms, which are from separate first-order PBE0 runs in our DFT code.", "CCSD(T)": "On restricted Hartree–Fock orbitals with a frozen core, in def2-TZVPP, plus MP2's change on going to def2-QZVPP. It isn't extrapolated to a complete basis. Transition metals' outer s and p shells, and the d shells of Ga to Br and In to I, are correlated in these valence bases with no counterpoise correction, which overbinds their saddles and complexes (by up to 26 kJ/mol, or 39%, in a few tests in MP2).", "thermal_terms": "Ideal gases at 1 bar, of rigid rotors with unscaled harmonic vibrations, each in one conformer. The entropy of modes under about 100 cm⁻¹ is damped by Grimme's formula. All the methods share these terms.", "rates": "Transition-state theory from the free reactants over each saddle, with Eckart's tunnelling. That is in series with their meeting, as hard spheres 5 Å across, and with the products' parting, by detailed balance with such a meeting (or for a single product, with its falling apart at kT/h). They're forward rates, in the limit of high pressure, with any complex in a steady state. An error of 10 kJ/mol changes one eightfold at 300 °C. The shared entropies' error can be tenfold too, and isn't in the spread."}, "known_errors": ["Against measurements on small molecules, ωB97M-V missed three of our five marks. Its reaction enthalpies are off by 7 kJ/mol on average (8%) in 27 cases with no transition metal, which passed, and by 20 (24%) in 14 with one, which missed. Its 16 rates of abstraction are off threefold on average, which passed. Its 12 other rates are off twentyfold, and their changes between like cases by 106%, which missed. The worst are its only two of transition metals: Ti(NMe2)4 with NH3 is ten million times too slow, for no known reason, and Fe(CO)4 with H2, which changes spin, 20,000 times too fast. Its 20 activation energies are off by 7 kJ/mol (42%), which missed. In that order CCSD(T), which lacks that Ti case, is off by 6%, 16%, elevenfold, eightfold and 21%. Four more cases have no calculated rate. Nearly all the rates are of silanes and germanes, and none is of Mo, W, Ru, Rh or Ir, nor of an exchange between centres, a silylation, an addition to an oxo or a transfer of O.", "In 47 random cases with a rate, most of them small, a separate search from other random starts gave one over ten times higher in 1 (2%), by 300,000 times, and over ten times lower in 2.", "DFT refines only the potential's lowest saddle for a stage, unless that fails. "], "molecules": {"Rh(CH2CHCH2)(CO)": {"spin": "singlet", "charges_e": ["Rh +0.19"], "dipole_D": 1.87, "symmetry_number": 1}, "HI": {"spin": "singlet", "reacting_bonds": ["I–H 1.61 Å, order 0.99"], "charges_e": ["I -0.06"], "dipole_D": 0.51, "symmetry_number": 1}, "RhH(CH2CHCH2)I(CO)": {"spin": "singlet", "reacting_bonds": ["Rh–I 2.59 Å, order 0.89", "Rh–H 1.49 Å, order 0.93"], "charges_e": ["Rh +0.30"], "dipole_D": 5.46, "symmetry_number": 1}}, "the_parted_bond_in_the_product": "I–H 3.00 Å, order 0.03", "reaction_enthalpy_at_298_K_kJ_mol": {"ωB97M-V": -146.0, "PW6B95-D3(BJ)": -138.7, "PBE0-D3(BJ)": -149.5, "r²SCAN-D4": -163.2, "CCSD(T)": -152.8, "range": "24.5 kJ/mol, 16% of their mean size", "signs": "agree"}, "of_which_zero_point_kJ_mol": 11.4, "reaction_entropy_at_298_K_J_mol_K": -145.8, "ωB97M-V_reaction_free_energy_at_1_bar_kJ_mol": {"100 °C": -91.3, "200 °C": -76.3, "300 °C": -61.4, "400 °C": -46.6}, "paths": [{"whole_spin": "singlet", "tries": 80, "path": "The lowest found. A lower one may exist.", "stages": [{"no_barrier": "On the potential the free reactants can fall together into the product with no barrier. ωB97X-D3(BJ) single points at 27 places on that approach, from +3 to -164 kJ/mol over those molecules in their lowest spins, show none over 4 kJ/mol, though one between two of them wouldn't show, and that functional and basis tend to bind more than ωB97M-V does."}], "lowest_complexes_found": [{"what": "the reactants' complex", "enthalpy_over_the_free_reactants_at_298_K_kJ_mol": {"ωB97M-V": -81.4, "PW6B95-D3(BJ)": -79.2, "PBE0-D3(BJ)": -86.7, "r²SCAN-D4": -87.1, "range": "7.9 kJ/mol, 9% of their mean size", "signs": "agree"}, "entropy_at_298_K_J_mol_K": -137.4, "parting": ["I–H 1.62 Å, order 0.95"], "forming": ["Rh–I 2.59 Å, order 0.49", "Rh–H 3.41 Å, order 0.00"], "charge_on_the_first_reactants_atoms_e": -0.17}]}], "rates": {"no_saddle": "The methods enter only by the reaction's free energy, so their agreement says nothing of the rate's error.", "°C": [100, 200, 300, 400], "log10_rate_constant_cm3_per_molecule_and_s": {"hard spheres": [-9.6, -9.5, -9.5, -9.5]}, "ωB97M-V_log10_chance_per_collision": [0.0, 0.0, 0.0, 0.0], "ωB97M-V_limited_at_300_°C_by": "the reactants' meeting, so this is only a ceiling, and the need to line up can make the real rate far lower"}, "doubts": ["A single product has to lose its energy in collisions, so at a reactor's low pressure the rate can be far lower, or the product may fall apart in another way."], "run_times": ["search over shapes, conformers and spins, with the learned potential OrbMol-v2, 3 runs (2 to 13 atoms): 7 to 63 s each on 4 vCPUs (AMD EPYC, Intel Xeon).", "ωB97X-D3(BJ) relaxations and vibrations, and single points in four functionals, in PySCF, 2 runs (11 to 13 atoms): 436 to 1,235 s each on 8 vCPUs (AMD EPYC).", "ωB97X-D3(BJ) relaxations and vibrations, and single points in four functionals, in PySCF (2 atoms): 11 s on 4 vCPUs (AMD EPYC).", "search for a reaction's path, with the learned potential OrbMol-v2 (13 atoms): 188 s on 16 vCPUs (Intel Xeon).", "ωB97X-D3(BJ) single points along a path, in PySCF (13 atoms): 619 s on 8 vCPUs (AMD EPYC).", "ωB97X-D3(BJ) relaxation of a complex, its vibrations, and single points in four functionals, in PySCF (13 atoms): 911 s on 8 vCPUs (AMD EPYC).", "CCSD(T) in a triple-zeta basis, and MP2 in that and a quadruple-zeta one, in PySCF (11 atoms): 1,303 s on 16 vCPUs (AMD EPYC).", "CCSD(T) in a triple-zeta basis, and MP2 in that and a quadruple-zeta one, in PySCF (2 atoms): 5 s on 4 vCPUs (AMD EPYC).", "CCSD(T) in a triple-zeta basis, and MP2 in that and a quadruple-zeta one, in PySCF (13 atoms): 3,202 s on 32 vCPUs (AMD EPYC)."]}